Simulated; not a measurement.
{"property": "nucleation of a metal on a surface: a small cluster, flat against heaped", "metal": "Ni", "atoms": 2, "substrate": "bare wurtzite ZnO(10-10)", "series": ["Ni clusters on bare wurtzite ZnO(10-10), by the number of atoms", "Clusters of 2 atoms on bare wurtzite ZnO(10-10), by the metal", "Clusters of 2 Ni atoms, by the substrate"], "slab": "The slab was cut from the bulk crystal, with 4 bilayers, of which the lowest 2 are held. Its back is bare and relaxed. Its cell has 128 atoms.", "method": "Plane-wave PAW DFT, with a dipole correction, a 2×2 k-mesh shifted off Γ and 0.03 eV of Gaussian smearing, from which the energies are extrapolated to none. r²SCAN+rVV10 (cutoff 570 eV) chose the structures. PBEsol (510 eV) and rev-vdW-DF2 (510 eV) relaxed those again wherever they give a value, with no wider search. All are on r²SCAN+rVV10's lattice. HSE06+D3(BJ) (510 eV) gives single points on r²SCAN+rVV10's structures. In the DFT code each final energy had a search for lower electronic states with collinear spins, which doesn't try every magnetic order. There is no spin–orbit, zero-point or thermal term, and no vibrations were calculated. The free atom is in each method's lowest state, which needn't be the real atom's.", "search": "The learned potentials PET-MAD-S v1.6.0 and PET-OMat-S v1.0.0 (with D3) and a third one relaxed 350 random, grown and altered starts, and any that split or came within 4.3 Å of its periodic image was dropped. r²SCAN+rVV10 at 450 eV on a 1×1 k-mesh shifted off Γ began to relax 14 of their low structures, and went on with 5, of which 1 had the full settings. A potential also chose some of the relaxations' steps, but every structure here ends on DFT's own forces (at most 0.06 eV/Å, or 0.08 in the other relaxed methods).", "definitions": "A cluster is heaped if an atom sits on top of others, or stands over 1.2 Å above one and clearly further from the slab, so an upright one counts. Any other is called flat, and can be tilted, puckered or even three-dimensional. Either may be a saddle. One under which a bond of the slab has parted counts apart, as reacted. Reactions, alloying and defects weren't searched for. But for their difference, the energies are of the lower of flat and heaped, and a positive binding is a gain.", "known_errors": "This method missed our own marks against measurements. In r²SCAN+rVV10, dimers' binding on metals had a median error of 47% (0.09 eV; always guessing the measured median gives 34%), too strong in 6 of 14, with the right sign in 10 of 11 changes over 0.1 eV. Lone atoms' binding, nearly all on metals, had a median error of 26% (0.53 eV; always guessing the measured median gives 15%), too strong in 21 of 26, with the right sign in 48 of 62 changes over 0.1 eV. Whether the flat cluster of six is the lower gave the observed wetting in 50 of 59 pairs, and wrongly said 'wets' in 9 and 'does not wet' in 0, while guessing that metals alone are wetted gets 50. No nitride, silica or passivated face was among these. A search of twice the effort from another seed, on 25 random pairs of this sort, ended over 0.1 eV lower for 8 of 129 structures and as much higher for 1 (by at most 1.2 eV, or 11% of that one's binding against free atoms). It found 6 forms that the first hadn't, and missed 3. With a denser mesh (and a metal one layer thicker) or a wider sheet, the binding per atom of 12 clusters of four against free atoms moved by at most 0.09 eV (2%). Heaped less flat moved by at most 0.11 eV (10% of its mean size), but for one case whose new search missed the lowest heap, by 2.0 eV.", "doubts": ["Some of these results are doubtful; see the notes after them."], "energies_eV": {"binding per atom, against lone adatoms": {"r²SCAN+rVV10": 0.52, "PBEsol": 0.5, "rev-vdW-DF2": 0.54, "HSE06+D3(BJ)": 0.54}, "binding of the last atom, against a lone adatom": {"r²SCAN+rVV10": 1.05, "PBEsol": 0.99, "rev-vdW-DF2": 1.08, "HSE06+D3(BJ)": 1.07}, "energy per atom over the bulk metal": {"r²SCAN+rVV10": 1.77, "PBEsol": 2.11, "rev-vdW-DF2": 1.8}, "binding per atom, against free atoms": {"r²SCAN+rVV10": 3.08, "PBEsol": 3.35, "rev-vdW-DF2": 3.07, "HSE06+D3(BJ)": 2.6}}, "agreement_on_the_sign": {"binding per atom, against lone adatoms": "all 4 methods agree"}, "forms_not_found": {"heaped": "Of the heaped structures that r²SCAN+rVV10 followed, 4 became flat."}, "structures_in_r²SCAN+rVV10": {"surface_cell_ang": [[12.9, 0.0], [0.0, 10.39]], "flat": {"shape": "a line", "raised_atoms": 0, "distances_between_neighbours_ang": [2.27], "each_atom's_nearest_in_the_slab_ang": ["O 1.88", "O 1.88"], "heights_over_the_clean_slab's_highest_atom_but_H_ang": [1.39, 1.39], "largest_move_of_a_slab_atom_but_H_ang": 0.45, "bader_charge_e": 0.42, "atoms'_Hirshfeld_moments_muB": [1.1, 1.1], "moment_of_the_cell_muB": 2.0, "highest_filled_and_lowest_empty_level_on_the_mesh_from_the_vacuum_eV": [-4.84, -3.93], "binding_within_the_cluster_lifted_off_and_frozen_eV": 1.97, "binding_of_that_frozen_cluster_to_the_slab_eV": 4.19, "distance_to_its_periodic_image_ang": 10.4, "atoms_from_its_middle_ang": ["Ni -1.13 0.00 0.00", "Ni 1.13 0.00 0.00"], "nearest_slab_atoms_ang": ["O -1.62 -1.20 -1.36", "O 1.62 -1.20 -1.36", "Zn -1.52 2.03 -1.33", "Zn 1.52 2.03 -1.34", "Zn 0.00 -0.49 -2.37", "O 0.00 1.42 -2.50", "Zn -3.28 -0.54 -2.25", "Zn 3.28 -0.54 -2.25"]}}, "states_in_HSE06+D3(BJ)": {"flat": {"moment_of_the_cell_muB": 2.0, "highest_filled_and_lowest_empty_level_on_the_mesh_from_the_vacuum_eV": [-5.28, -3.42]}, "clean slab": {"band_edges_from_the_vacuum_on_a_2x2_mesh_through_Gamma_eV": [-6.7, -4.17]}}, "lone_adatom": {"binding_against_the_free_atom_eV": {"r²SCAN+rVV10": 2.56, "PBEsol": 2.85, "rev-vdW-DF2": 2.53, "HSE06+D3(BJ)": 2.06}, "in_r²SCAN+rVV10": {"each_atom's_nearest_in_the_slab_ang": ["O 1.96, O 1.96"], "heights_over_the_clean_slab's_highest_atom_but_H_ang": [1.25], "largest_move_of_a_slab_atom_but_H_ang": 0.29, "bader_charge_e": 0.45, "atoms'_Hirshfeld_moments_muB": [1.4], "moment_of_the_cell_muB": 2.0, "highest_filled_and_lowest_empty_level_on_the_mesh_from_the_vacuum_eV": [-4.47, -4.05]}}, "free_atom's_unpaired_electrons": {"r²SCAN+rVV10": 2.0, "PBEsol": 2.0, "rev-vdW-DF2": 2.0, "HSE06+D3(BJ)": 2.0}, "bulk_metal_cohesive_energy_eV": {"r²SCAN+rVV10": 4.85, "PBEsol": 5.46, "rev-vdW-DF2": 4.88}, "clean_slab_in_r²SCAN+rVV10": {"band_edges_from_the_vacuum_on_a_2x2_mesh_through_Gamma_eV": [-5.91, -4.65]}, "notes_on_the_results": {"doubts": ["The lone adatom is only metastable. A separate search found one that stretches or opens a bond of the surface, and is more strongly bound by 0.30 eV in r²SCAN+rVV10 (11% of its binding).", "The program questioned the state or energy of the lone adatom in HSE06+D3(BJ) (dispersion_reference_change) and the free atom in rev-vdW-DF2 (unconfirmed_state)."]}, "run_times": ["relaxations with a learned potential, and not DFT, 5 runs (129 to 130 atoms): 1 to 11 s each on one shared H100.", "search for a cluster's structures on the learned potential PET-MAD-S v1.6.0, 2 runs (129 to 130 atoms): 180 to 645 s each on 8 vCPUs (AMD EPYC, Intel Xeon).", "search for a cluster's structures on the learned potential PET-OMat-S v1.0.0, 2 runs (129 to 130 atoms): 121 to 662 s each on 8 vCPUs (AMD EPYC, Intel Xeon).", "r²SCAN+rVV10 points of a first look at a cluster, in the DFT code, 11 runs (129 to 130 atoms): 187 to 1,892 s each on 8 vCPUs (AMD EPYC, AMD EPYC 9755, Intel Xeon).", "r²SCAN+rVV10 points of a first look at a cluster (first steps chosen on PET-MAD-S v1.6.0, corrected to them), in the DFT code, 4 runs (129 to 130 atoms): 219 to 3,047 s each on 8 vCPUs (AMD EPYC, AMD EPYC 9755, Intel Xeon).", "r²SCAN+rVV10 points of a first look at a cluster (first steps chosen on PET-OMat-S v1.0.0, corrected to them), in the DFT code, 7 runs (129 to 130 atoms): 223 to 2,280 s each on 8 vCPUs (AMD EPYC, AMD EPYC 9755, Intel Xeon).", "r²SCAN+rVV10 points that relax a cluster (first steps chosen on PET-MAD-S v1.6.0, corrected to them), in the DFT code, 3 runs (129 to 130 atoms): 121 to 166 s each on 8 vCPUs (AMD EPYC).", "r²SCAN+rVV10 points that relax a cluster (first steps chosen on PET-OMat-S v1.0.0, corrected to them), in the DFT code, 4 runs (129 to 130 atoms): 511 to 2,370 s each on 8 vCPUs (AMD EPYC, Intel Xeon).", "r²SCAN+rVV10 points that relax a cluster, with the search for lower states (first steps chosen on PET-MAD-S v1.6.0, corrected to them), in the DFT code, 2 runs (129 to 130 atoms): 717 to 1,493 s each on 16 vCPUs (AMD EPYC).", "PBEsol points that relax a cluster, with the search for lower states (first steps chosen on PET-MAD-S v1.6.0, corrected to them), in the DFT code (130 atoms): 673 s on 16 vCPUs (Intel Xeon).", "rev-vdW-DF2 points that relax a cluster, with the search for lower states (first steps chosen on PET-MAD-S v1.6.0, corrected to them), in the DFT code (130 atoms): 551 s on 16 vCPUs (AMD EPYC).", "HSE06+D3(BJ) single point of a cluster on its slab, with the search for lower states, in the DFT code, 2 runs (129 to 130 atoms): 1,853 to 5,202 s each on 32 vCPUs (AMD EPYC, Intel Xeon).", "r²SCAN+rVV10 single points of a cluster lifted off its slab, with the search for lower states, in the DFT code (2 atoms): 222 s on 8 vCPUs (AMD EPYC).", "r²SCAN+rVV10 relaxation of a clean slab (128 atoms): 218 s on 16 vCPUs (AMD EPYC).", "test of whether clusters break a slab's bonds, on the learned potential PET-MAD-S v1.6.0 (132 atoms): 118 s on 4 vCPUs (Intel Xeon).", "test of whether clusters break a slab's bonds, on the learned potential PET-OMat-S v1.0.0 (132 atoms): 128 s on 4 vCPUs (Intel Xeon).", "drawing of a cluster's random starts, 14 runs (129 to 134 atoms): 2 to 5 s each on 4 vCPUs (AMD EPYC, Intel Xeon).", "r²SCAN+rVV10 points that relax a cluster, in the DFT code (129 atoms): 181 s on 8 vCPUs (Intel Xeon).", "r²SCAN+rVV10 points that relax a cluster, with the search for lower states, in the DFT code (129 atoms): 623 s on 16 vCPUs (AMD EPYC).", "PBEsol relaxation of a clean slab, 2 runs (128 atoms): 20 to 244 s each on 16 vCPUs (AMD EPYC).", "PBEsol points that relax a cluster, with the search for lower states, in the DFT code (129 atoms): 383 s on 16 vCPUs (AMD EPYC).", "rev-vdW-DF2 relaxation of a clean slab, 2 runs (128 atoms): 34 to 273 s each on 16 vCPUs (AMD EPYC).", "rev-vdW-DF2 points that relax a cluster, with the search for lower states, in the DFT code (129 atoms): 626 s on 16 vCPUs (AMD EPYC).", "r²SCAN+rVV10 single point of a clean slab, with the search for lower states, in the DFT code (128 atoms): 152 s on 16 vCPUs (AMD EPYC).", "r²SCAN+rVV10 states of a free atom in the DFT code (1 atoms): 123 s on 8 vCPUs (AMD EPYC).", "r²SCAN+rVV10 relaxation of a bulk metal in the DFT code (1 atoms): 11 s on 8 vCPUs (AMD EPYC).", "r²SCAN+rVV10 single point of a clean slab, for its band edges, in the DFT code (128 atoms): 11 s on one H200.", "PBEsol single point of a clean slab, with the search for lower states, in the DFT code (128 atoms): 90 s on 16 vCPUs (AMD EPYC).", "PBEsol states of a free atom in the DFT code (1 atoms): 27 s on 8 vCPUs (AMD EPYC).", "PBEsol relaxation of a bulk metal in the DFT code (1 atoms): 9 s on 8 vCPUs (AMD EPYC).", "rev-vdW-DF2 single point of a clean slab, with the search for lower states, in the DFT code (128 atoms): 140 s on 16 vCPUs (AMD EPYC).", "rev-vdW-DF2 states of a free atom in the DFT code (1 atoms): 324 s on 8 vCPUs (AMD EPYC).", "rev-vdW-DF2 relaxation of a bulk metal in the DFT code (1 atoms): 10 s on 8 vCPUs (AMD EPYC).", "HSE06+D3(BJ) single point of a clean slab, with the search for lower states, in the DFT code (128 atoms): 55 s on one H200.", "HSE06+D3(BJ) states of a free atom in the DFT code (1 atoms): 253 s on 8 vCPUs (AMD EPYC).", "HSE06+D3(BJ) single point of a clean slab, for its band edges, in the DFT code (128 atoms): 12 s on one H200."]}